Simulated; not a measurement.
{"formula": "CaNiSn2", "space_group": "Cmcm", "property": "plasma frequency and Fermi velocity", "method": {"name": "r²SCAN", "program": "The DFT code and BoltzTraP2 26.3.1", "known_error": "In our tests on 28 metals, its plasma frequencies missed the measured ones by 13% in the median and were mostly too high, most of all in the magnets Fe and FeSn, at 1.7 and 2.6 times the measured."}, "notes": ["BoltzTraP2 interpolated the bands from 505 irreducible k-points. The sums over the Fermi surface are at 300 K, without spin–orbit coupling. The plasma frequency is Drude's, unscreened. All electrons are taken to have one mean free path λ, which isn't calculated. Correlations that make electrons heavier are left out."], "structure": {"cell": {"a": 4.209, "b": 11.281, "c": 7.31}, "sites": [["Ca", "4c", 0, 0.0598, 0.25], ["Ni", "4c", 0, 0.7902, 0.25], ["Sn", "8f", 0, 0.3492, 0.0467]], "relaxed_in": "r²SCAN", "starting_structure": "a guess, made by putting other elements into another crystal's structure, and relaxing or resizing it with learned potentials"}, "values": {"plasma_frequency_eV": 4.4, "rms_fermi_velocity_1e5_m_per_s": 6.95, "resistivity_times_mean_free_path_1e-16_ohm_m2": 18.5, "lowest_plasma_frequency_eV": 4.31, "highest_plasma_frequency_eV": 4.54, "resistivity_times_mean_free_path_along_best_axis_1e-16_ohm_m2": 15.7, "resistivity_times_mean_free_path_along_worst_axis_1e-16_ohm_m2": 20.5}, "ground_state": {"method": "r²SCAN", "program": "dft", "energy_above_hull_meV_per_atom": 7, "magnetic_order": "none"}, "notes_on_the_results": {"notes": ["The plasma frequency is 4.54 eV along c, 4.33 along a and 4.31 along b, with a root mean square of 4.40. On their own k-mesh, these sums have 0.33 states per eV and atom at the Fermi level.", "The resistivity times λ is 15.7 × 10⁻¹⁶ Ω m² along c, 20.1 along b and 20.5 along a, with a harmonic mean of 18.5."]}, "run_times": {"this_property": ["r²SCAN single point with band energies (8 atoms, 300 k-points, bands at 99 k-points): 22 s on 4 vCPUs (AMD EPYC).", "r²SCAN single point with band energies, 4 runs (8 atoms, 300 k-points): from 13 s (bands at 505 k-points) to 21 s (bands at 228 k-points) on 16 vCPUs (AMD EPYC), summing to 71 s.", "BoltzTraP2, band interpolation and Boltzmann transport, 3 runs (8 atoms, 5 bands): from 6 s (99 irreducible k-points) to 9 s (505 irreducible k-points) on 4 vCPUs (AMD EPYC), summing to 23 s.", "Together these used 22 vCPU-minutes."]}}